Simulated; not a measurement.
{"series": "Single impacts of Ar on bare Cu(111), along the normal, aimed at point 2 of an evenly scattered sequence", "what_changes": "the impact's energy", "about": "These values are gathered from the members' own records, and the series may have further members that aren't given here. A pair of members is compared in the methods that have both. The methods disagree on it if two put it in opposite orders, each by more than any stated margin, and it's otherwise too close to tell if one is within that margin. Signs are counted likewise. A percentage is null where the mean size is within the margin. Agreement between methods doesn't show that they're right.", "quantities": [{"quantity": "the share of its energy that the projectile takes away, in %", "methods_and_checks": ["Each value is from one trajectory of a neutral atom into a slab at rest, by Born–Oppenheimer dynamics in VASP in the functional that is named. In r²SCAN this method passed our check against measured scattering and trapping of noble gases on Pt and W, which doesn't test damage or sputtering. The periodic cells are small, which can change what leaves and the damage. Such cells were tested against much larger ones with Ar, on a learned potential. Where either cell lost an atom off its top, both lost as many in about 70%. The counts of broken bonds differed by 28% of their mean. Bonds are judged by distance."], "members": [{"member": "25 eV", "note": "In r²SCAN: The Ar is reflected, and keeps 1.26 eV (5.1% of its energy). Nothing else leaves within 546 fs. No bond is left broken or new.", "r²SCAN": 5.1}, {"member": "50 eV", "note": "In r²SCAN: The Ar is reflected, and keeps 2.88 eV (5.8% of its energy). Nothing else leaves within 702 fs. Once relaxed, atoms of the slab that have moved by over 1 Å: 1 Cu (it began 2.1 Å beneath the host's top). The furthest move is 4.95 Å. Bonds between its remaining atoms that are broken: 11 Cu–Cu. New ones: 3 Cu–Cu (2.31 to 2.97 Å). Its own record lists a doubt.", "r²SCAN": 5.8}]}, {"quantity": "the projectile's greatest depth beneath the host's highest atom, in Å", "methods_and_checks": ["Each value is from one trajectory of a neutral atom into a slab at rest, by Born–Oppenheimer dynamics in VASP in the functional that is named. In r²SCAN this method passed our check against measured scattering and trapping of noble gases on Pt and W, which doesn't test damage or sputtering."], "members": [{"member": "25 eV", "r²SCAN": -0.16}, {"member": "50 eV", "note": "Its own record lists a doubt.", "r²SCAN": 0.85}]}, {"quantity": "the greatest kinetic energy of any of the slab's atoms, in eV", "methods_and_checks": ["Each value is from one trajectory of a neutral atom into a slab at rest, by Born–Oppenheimer dynamics in VASP in the functional that is named. In r²SCAN this method passed our check against measured scattering and trapping of noble gases on Pt and W, which doesn't test damage or sputtering."], "members": [{"member": "25 eV", "r²SCAN": 5.27}, {"member": "50 eV", "note": "Its own record lists a doubt.", "r²SCAN": 15.16}]}, {"quantity": "the potential energy at the step with the greatest force on the projectile, in eV", "methods_and_checks": ["Single points in VASP on structures from one r²SCAN trajectory for each member, counted from the slab at rest and the projectile far away. All the methods share those structures, and what an impact leaves is partly chance, so their agreement doesn't make a jump between members a trend. No such energy has been checked against a measurement."], "members": [{"member": "25 eV", "r²SCAN": 13.23, "r²SCAN+rVV10": 13.0, "PBEsol": 12.44, "RPBE": 14.57}, {"member": "50 eV", "note": "Its own record lists a doubt.", "r²SCAN": 21.78, "r²SCAN+rVV10": 21.48, "PBEsol": 20.81, "RPBE": 24.03}], "agreement": {"margin": 0.2, "all methods": {"on_each_member's_sign": {"agree": 2, "disagree": 0}, "on_each_pair's_order": {"agree": 1, "disagree": 0}}, "r²SCAN+rVV10 against r²SCAN": {"on_each_member's_sign": {"agree": 2, "disagree": 0}, "on_each_pair's_order": {"agree": 1, "disagree": 0}, "mean_difference": -0.265, "mean_absolute_difference_as_percent_of_the_mean_size": 1.5, "mean_absolute_difference_in_changes_between_members_as_percent_of_their_mean_size": 0.8}, "PBEsol against r²SCAN": {"on_each_member's_sign": {"agree": 2, "disagree": 0}, "on_each_pair's_order": {"agree": 1, "disagree": 0}, "mean_difference": -0.88, "mean_absolute_difference_as_percent_of_the_mean_size": 5.0, "mean_absolute_difference_in_changes_between_members_as_percent_of_their_mean_size": 2.1}, "RPBE against r²SCAN": {"on_each_member's_sign": {"agree": 2, "disagree": 0}, "on_each_pair's_order": {"agree": 1, "disagree": 0}, "mean_difference": 1.79, "mean_absolute_difference_as_percent_of_the_mean_size": 10.3, "mean_absolute_difference_in_changes_between_members_as_percent_of_their_mean_size": 10.6}}}]}